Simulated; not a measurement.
{"material": "I-43d Bi₄Si₃O₁₂(110) on P-3m1 Hf₂N₂S(01-11)", "family": "junctions of semiconductors and insulators", "design": {"substrate": "Hf2N2S", "film": "Bi4Si3O12", "fit": 1}, "method": "One abrupt interface between two stoichiometric slabs in vacuum, at 0 K, with the film strained to the substrate. Indices are on the axes of each space group's standard setting. Each crystal was relaxed beforehand in r²SCAN+rVV10 in VASP. The learned potential PET-MAD ranked its faces and endings, and with D3 chose the arrangement, and but for magnetic metals and some other magnets set the film's thinning and inner displacements and each slab's far face, which DFT holds as they are. r²SCAN+rVV10 in our DFT code (PAW, 480 eV, dipole correction) relaxed up to 6 Å on each side of the interface, and the same atoms of each slab alone, for up to three pairs of endings. The values are those of the pair with the highest work of separation less the cost of its two cuts, which is the potential's less what the bare slabs gain in DFT. Band edges are those of the unstrained bulk crystals in HSE06, plus any spin–orbit shift, lined up by the atoms' potentials in each slab's middle, and followed to the interface along any field there. The spin–orbit shifts of Bi₄Si₃O₁₂ are HSE06's own, on that build. They're how far the whole zone's edges move, against the mean potential, when the coupling is turned on. The spin–orbit shifts of Hf₂N₂S are from r²SCAN in VASP.", "check_against_measurements": {"summary": "The valence offsets were compared with published measurements on 103 pairs, whatever face was measured, and the conduction offsets on 40, many of them derived from measured gaps. They were 0.91 and 0.93 eV off (root mean square). Half of the valence offsets were within 0.38 eV, but 19 missed by over 1 eV, and the worst by 3.9 eV. Sorted afterwards, those with a face that is said to be made neutral by a partly filled plane, or with a warning of a field, did no better than predicting no change, and those with a gap of over 6 eV were about 1.2 eV off. The work and the dipole are unchecked. About a fifth of the library was added after this comparison: most of its magnets, ordered alloys and semimetals, every crystal of over 24 atoms, and those with Pr, Nd or a noble gas.", "properties": {"valence offset": {"bar": "missed, with a mean error in a change of 0.92 eV, against a bar of 0.35 and 1.76 for predicting no change", "least_change_taken_as_resolved": "0.95 eV"}, "conduction offset": {"bar": "missed, with a mean error in a change of 0.70 eV, against a bar of 0.35 and 1.42 for predicting no change", "least_change_taken_as_resolved": "0.95 eV"}}}, "warnings": ["Only those faces of Bi₄Si₃O₁₂ that have small cells were tried, so it may have one of lower energy.", "Nothing tests how far the two crystals would react in time, or whether this interface could be grown. Other faces, endings or oxygen contents can give very different values."], "caution": "Some of these results are doubtful; see the notes after them.", "substrate": {"formula": "Hf2N2S", "space_group": "P-3m1", "lattice_lengths_A": [3.571, 3.571, 6.394], "face": "(01-11)", "cells_in_the_ending": 1, "outer_planes_before_relaxing": "N, Hf₂S at 0.8 Å, N at 1.7 Å, N at 2.8 Å", "on_the_relaxed_bare_face": "each element's outermost atom lies at a depth of 0.0 Å for N, 0.6 Å for S and 0.7 Å for Hf", "hse06_gap_eV": 1.75, "r2scan_rvv10_gap_without_spin_orbit_coupling_eV": 1.18, "spin_orbit_coupling_included": true, "bare_ionisation_energy_eV": 5.59, "bare_electron_affinity_eV": 3.84}, "film": {"formula": "Bi4Si3O12", "space_group": "I-43d", "lattice_lengths_A": [10.239, 10.239, 10.239], "face": "(110)", "cells_in_the_ending": 1, "outer_planes_before_relaxing": "O, Bi at 0.6 Å, O at 1.1 Å, BiSiO₂ at 1.7 Å (the cut goes through a plane of Bi₂, and leaves it partly filled, with Bi)", "on_the_relaxed_bare_face": "each element's outermost atom lies at a depth of 0.0 Å for O, 0.7 Å for Bi and 1.3 Å for Si", "note": "The lattice lengths are the unstrained crystal's, and the bare levels the strained film's.", "hse06_gap_eV": 4.69, "r2scan_rvv10_gap_without_spin_orbit_coupling_eV": 4.54, "spin_orbit_coupling_included": true, "bare_ionisation_energy_eV": 7.22, "bare_electron_affinity_eV": 2.53}, "fit": "1 cell of Bi₄Si₃O₁₂(110) on 3 of Hf₂N₂S(01-11), with [1-1-1] along [10-1-1], in 76.1 Å² and 215 atoms; the film is strained by +4.6% and −1.9% in the plane and −0.3% along its normal", "values": {"valence_offset_eV": -1.98, "conduction_offset_eV": 0.96, "work_of_separation_J_per_m2": 0.75, "shortest_distance_across_A": 2.23, "interface_dipole_eV": -0.35, "alignment": "straddling (type I), with the lower conduction edge in Hf₂N₂S and the higher valence edge in Hf₂N₂S"}, "standard_errors": {}, "definitions": {"valence_offset_eV": "The film's valence edge less the substrate's.", "conduction_offset_eV": "The film's conduction edge less the substrate's.", "work_of_separation_J_per_m2": "The energy to part the interface into two relaxed slabs, with the film still strained.", "shortest_distance_across_A": "The shortest distance between an atom of the substrate and one of the film.", "interface_dipole_eV": "How far joining raises the film's levels against the substrate's, from where a common vacuum level puts them."}, "search": ["the learned potential PET-MAD, with D3's dispersion, relaxed 32 placings, and has a work of separation of 0.81 J/m² for this one", "Hf₂N₂S ends, before relaxing and in one cell of its face, in N, Hf₂S at 0.8 Å, N at 1.7 Å, N at 2.8 Å", "Bi₄Si₃O₁₂ ends, before relaxing and in one cell of its face, in O, Bi at 0.6 Å, O at 1.1 Å, BiSiO₂ at 1.7 Å (the cut goes through a plane of Bi₂, and leaves it partly filled, with Bi)"], "other_endings": [], "bonding": "shortest distance across 2.23 Å (O–Hf, the film's atom first); contacts within 1.17 times their covalent radii and 0.7 Å of both atoms' shortest: O–Hf 3.9 per nm² at 2.23–2.49 Å, Bi–N 1.3 per nm² at 2.31 Å", "structure": {"cell_A": [[5.356, 7.102, 0.0], [-5.356, 7.102, 0.0], [0.0, 0.0, 56.0]], "symbols": "N Hf S Hf N N Hf S Hf N N Hf S Hf N N Hf S Hf N N Hf S Hf N N Hf S Hf N N Hf S Hf N N Hf S Hf N N Hf S Hf N N Hf S Hf N N Hf S Hf N N Hf S Hf N N Hf S Hf N N Hf S Hf N N Hf S Hf N N Hf S Hf N N Hf S Hf N N Hf S Hf N N Hf S Hf N N Hf S Hf N N Hf S Hf N N Hf S Hf N N Hf S Hf N N Hf S Hf N O Bi O Si O O Bi O O Si O O Bi O O Si O O Bi Bi O O Si O O Bi O O Si O O Bi O O Si O O Bi Bi O O Si O O Bi O O Si O O Bi O O Si O O Bi Bi O O Si O O Bi O O Si O O Bi O O Si O O Bi Bi O O Si O O Bi O O Si O O Bi O O Si O Bi O", "substrate_atoms": 120, "positions_from_the_learned_potential_A": [[-3.58, 5.53, 7.54], [-0.01, 11.77, 8.21], [1.79, 9.37, 8.17], [-0.01, 7.33, 8.56], [-0.01, 13.6, 9.29], [0.0, 11.1, 10.23], [1.79, 10.23, 10.96], [-0.0, 8.1, 11.15], [0.0, 13.02, 11.27], [-3.57, 5.05, 11.95], [1.79, 9.73, 13.05], [0.0, 8.88, 13.79], [0.0, 13.83, 13.89], [1.79, 11.68, 14.0], [0.0, 10.83, 14.73], [-0.0, 8.39, 15.84], [1.79, 7.54, 16.57], [-3.57, 5.39, 16.67], [-0.0, 10.34, 16.78], [1.79, 9.49, 17.51], [-0.0, 14.14, 18.62], [-3.57, 6.19, 19.35], [-0.0, 11.14, 19.46], [1.79, 8.99, 19.56], [0.0, 8.14, 20.3], [-3.57, 5.69, 21.4], [0.0, 11.95, 22.14], [1.79, 9.8, 22.24], [-0.0, 7.64, 22.35], [0.0, 13.9, 23.08], [-0.03, 11.47, 24.17], [1.77, 10.61, 24.82], [0.01, 8.46, 25.04], [-0.05, 13.4, 25.14], [-3.59, 5.48, 25.8], [1.82, 10.11, 26.82], [0.18, 9.31, 27.79], [-1.81, 7.14, 27.86], [-3.45, 4.94, 27.78], [0.11, 11.28, 28.56], [3.56, 5.53, 7.54], [1.78, 4.67, 8.21], [-1.78, 9.37, 8.17], [-3.58, 7.33, 8.56], [1.78, 6.5, 9.29], [1.79, 4.0, 10.23], [-1.79, 10.23, 10.96], [-3.57, 8.1, 11.15], [1.79, 5.91, 11.27], [3.57, 5.05, 11.95], [-1.79, 9.73, 13.05], [-3.57, 8.88, 13.79], [1.79, 6.73, 13.89], [-1.79, 11.68, 14.0], [1.79, 3.73, 14.73], [-3.57, 8.39, 15.84], [-1.79, 7.54, 16.57], [3.57, 5.39, 16.67], [1.79, 3.23, 16.78], [-1.79, 9.49, 17.51], [1.79, 7.04, 18.62], [3.57, 6.19, 19.35], [1.79, 4.04, 19.46], [-1.79, 8.99, 19.56], [-3.57, 8.14, 20.3], [3.57, 5.69, 21.4], [1.79, 4.84, 22.14], [-1.79, 9.8, 22.24], [-3.57, 7.64, 22.35], [1.79, 6.79, 23.08], [1.84, 4.35, 24.2], [-1.76, 10.59, 25.0], [-3.57, 8.47, 25.01], [1.82, 6.27, 25.18], [3.62, 5.4, 25.98], [-1.72, 10.05, 27.05], [-3.61, 9.24, 27.59], [-0.04, 0.25, 28.18], [3.47, 4.81, 28.08], [1.68, 3.88, 28.65], [-0.01, 5.53, 7.54], [-1.79, 4.67, 8.21], [0.0, 2.26, 8.17], [3.56, 7.33, 8.56], [-1.79, 6.5, 9.29], [-1.78, 4.0, 10.23], [0.0, 3.12, 10.96], [3.57, 8.1, 11.15], [-1.78, 5.91, 11.27], [0.0, 5.05, 11.95], [-0.0, 2.63, 13.05], [3.57, 8.88, 13.79], [-1.79, 6.73, 13.89], [-0.0, 4.58, 14.0], [-1.79, 3.73, 14.73], [3.57, 8.39, 15.84], [0.0, 0.44, 16.57], [-0.0, 5.39, 16.67], [-1.79, 3.23, 16.78], [0.0, 2.38, 17.51], [-1.79, 7.04, 18.62], [0.0, 6.19, 19.35], [-1.79, 4.04, 19.46], [-0.0, 1.89, 19.56], [3.57, 8.14, 20.3], [-0.0, 5.69, 21.4], [-1.79, 4.84, 22.14], [-0.0, 2.69, 22.24], [3.57, 7.64, 22.35], [-1.79, 6.79, 23.08], [-1.8, 4.36, 24.16], [-0.0, 3.5, 24.87], [3.57, 8.4, 25.01], [-1.77, 6.33, 25.15], [-0.02, 5.43, 25.79], [-0.06, 2.96, 26.85], [3.47, 9.31, 27.78], [1.75, 6.93, 27.73], [0.02, 4.84, 27.83], [-1.75, 4.08, 28.6], [-3.48, 6.47, 48.46], [0.66, 11.75, 47.74], [-1.43, 11.61, 47.45], [-3.79, 7.4, 47.18], [0.65, 1.63, 47.32], [0.55, 13.42, 46.39], [-0.08, 6.68, 46.81], [1.91, 6.06, 46.53], [3.05, 9.2, 46.3], [2.94, 4.85, 46.21], [-2.44, 7.7, 46.28], [2.06, 3.54, 45.75], [-0.18, 2.75, 45.79], [1.09, 10.91, 45.67], [0.37, 8.46, 45.84], [1.71, 9.39, 45.44], [-0.59, 5.54, 45.13], [3.81, 5.22, 44.85], [0.56, 12.65, 44.27], [-2.1, 9.04, 44.58], [0.96, 1.64, 44.05], [1.99, 9.02, 43.88], [-1.23, 5.69, 43.62], [-2.43, 4.61, 43.45], [-1.91, 7.16, 43.38], [2.34, 6.56, 43.33], [4.47, 7.12, 43.08], [0.01, 11.11, 42.81], [0.07, 1.27, 42.69], [-0.01, 5.49, 42.55], [-0.85, 2.52, 42.27], [2.34, 10.15, 42.08], [-1.93, 9.56, 42.03], [2.88, 4.99, 41.96], [-1.25, 11.03, 41.79], [2.07, 7.7, 41.48], [-4.34, 7.92, 41.43], [-2.2, 7.73, 40.89], [0.48, 4.18, 40.89], [-1.66, 4.38, 40.35], [-0.61, 11.25, 40.31], [1.42, 7.48, 39.99], [0.19, 8.53, 39.83], [0.75, 6.01, 39.76], [-0.34, 13.7, 39.71], [-3.53, 6.08, 39.51], [-2.69, 9.04, 39.24], [-2.6, 4.81, 39.08], [2.66, 7.64, 38.93], [1.8, 10.66, 38.64], [-0.33, 10.12, 38.47], [0.82, 3.63, 38.43], [0.16, 1.13, 38.37], [1.43, 2.14, 38.18], [-0.62, 12.56, 37.87], [-1.65, 5.21, 37.8], [0.49, 5.43, 37.28], [3.17, 8.98, 37.29], [1.02, 8.76, 36.76], [-3.3, 9.01, 36.69], [4.11, 5.69, 36.38], [2.84, 4.68, 36.19], [3.5, 7.19, 36.14], [-3.01, 6.58, 36.1], [-0.88, 7.1, 35.92], [0.0, 4.13, 35.51], [0.06, 8.36, 35.51], [0.01, 12.58, 35.38], [-0.88, 9.63, 35.09], [-3.04, 10.17, 34.86], [3.43, 9.57, 34.7], [-2.46, 5.01, 34.69], [-1.26, 3.93, 34.48], [-3.3, 7.78, 34.33], [0.95, 7.96, 34.16], [3.2, 7.68, 33.59], [0.54, 11.18, 33.83], [-1.5, 11.57, 33.09], [-0.7, 4.12, 32.94], [-3.75, 7.39, 32.82], [0.31, 1.26, 32.45], [0.82, 13.05, 32.75], [-0.35, 6.83, 32.55], [1.9, 6.06, 32.32], [2.88, 8.87, 31.78], [2.81, 4.78, 31.87], [-2.48, 7.37, 31.85], [1.9, 3.47, 31.7], [-0.08, 2.94, 31.3], [1.02, 10.69, 31.42], [0.28, 8.2, 31.12], [1.54, 9.21, 30.92], [3.68, 5.15, 30.48], [0.46, 12.54, 30.52], [1.83, 9.19, 29.32]], "relaxed_positions_A": [[-3.58, 5.53, 7.54], [-0.01, 11.77, 8.21], [1.79, 9.37, 8.17], [-0.01, 7.33, 8.56], [-0.01, 13.6, 9.29], [0.0, 11.1, 10.23], [1.79, 10.23, 10.96], [-0.0, 8.1, 11.15], [0.0, 13.02, 11.27], [-3.57, 5.05, 11.95], [1.79, 9.73, 13.05], [0.0, 8.88, 13.79], [0.0, 13.83, 13.89], [1.79, 11.68, 14.0], [0.0, 10.83, 14.73], [0.0, 8.39, 15.84], [1.79, 7.54, 16.57], [-3.57, 5.39, 16.67], [0.0, 10.34, 16.78], [1.79, 9.49, 17.51], [0.0, 14.14, 18.62], [-3.57, 6.19, 19.35], [0.0, 11.14, 19.46], [1.79, 8.99, 19.56], [0.0, 8.14, 20.3], [-3.57, 5.69, 21.4], [0.0, 11.95, 22.14], [1.79, 9.8, 22.24], [0.0, 7.64, 22.35], [0.0, 13.9, 23.08], [-0.02, 11.46, 24.18], [1.78, 10.6, 24.84], [0.0, 8.46, 25.07], [-0.04, 13.38, 25.11], [-3.59, 5.5, 25.83], [1.82, 10.11, 26.85], [0.18, 9.29, 27.8], [-1.83, 7.15, 27.93], [-3.43, 4.91, 27.79], [0.11, 11.33, 28.57], [3.56, 5.53, 7.54], [1.78, 4.67, 8.21], [-1.78, 9.37, 8.17], [-3.58, 7.33, 8.56], [1.78, 6.5, 9.29], [1.79, 4.0, 10.23], [-1.79, 10.23, 10.96], [-3.57, 8.1, 11.15], [1.79, 5.91, 11.27], [3.57, 5.05, 11.95], [-1.79, 9.73, 13.05], [-3.57, 8.88, 13.79], [1.79, 6.73, 13.89], [-1.79, 11.68, 14.0], [1.79, 3.73, 14.73], [-3.57, 8.39, 15.84], [-1.79, 7.54, 16.57], [3.57, 5.39, 16.67], [1.79, 3.23, 16.78], [-1.79, 9.49, 17.51], [1.79, 7.04, 18.62], [3.57, 6.19, 19.35], [1.79, 4.04, 19.46], [-1.79, 8.99, 19.56], [-3.57, 8.14, 20.3], [3.57, 5.69, 21.4], [1.79, 4.84, 22.14], [-1.79, 9.8, 22.24], [-3.57, 7.64, 22.35], [1.79, 6.79, 23.08], [1.84, 4.34, 24.21], [-1.76, 10.6, 25.01], [-3.57, 8.46, 25.04], [1.82, 6.28, 25.18], [3.62, 5.42, 25.99], [-1.72, 10.06, 27.07], [-3.62, 9.25, 27.63], [-0.06, 0.41, 28.48], [3.46, 4.81, 28.08], [1.67, 3.89, 28.68], [-0.01, 5.53, 7.54], [-1.79, 4.67, 8.21], [0.0, 2.26, 8.17], [3.56, 7.33, 8.56], [-1.79, 6.5, 9.29], [-1.78, 4.0, 10.23], [0.0, 3.12, 10.96], [3.57, 8.1, 11.15], [-1.78, 5.91, 11.27], [0.0, 5.05, 11.95], [0.0, 2.63, 13.05], [3.57, 8.88, 13.79], [-1.79, 6.73, 13.89], [0.0, 4.58, 14.0], [-1.79, 3.73, 14.73], [3.57, 8.39, 15.84], [0.0, 0.44, 16.57], [0.0, 5.39, 16.67], [-1.79, 3.23, 16.78], [0.0, 2.38, 17.51], [-1.79, 7.04, 18.62], [0.0, 6.19, 19.35], [-1.79, 4.04, 19.46], [0.0, 1.89, 19.56], [3.57, 8.14, 20.3], [0.0, 5.69, 21.4], [-1.79, 4.84, 22.14], [0.0, 2.69, 22.24], [3.57, 7.64, 22.35], [-1.79, 6.79, 23.08], [-1.81, 4.35, 24.17], [-0.0, 3.51, 24.87], [3.58, 8.4, 25.04], [-1.78, 6.33, 25.13], [-0.02, 5.44, 25.8], [-0.05, 2.97, 26.86], [3.5, 9.3, 27.79], [1.76, 6.96, 27.77], [0.02, 4.85, 27.84], [-1.72, 4.07, 28.64], [-3.51, 6.44, 48.48], [0.63, 11.72, 47.76], [-1.45, 11.57, 47.47], [-3.82, 7.36, 47.2], [0.63, 1.6, 47.34], [0.53, 13.38, 46.41], [-0.1, 6.64, 46.83], [1.89, 6.03, 46.55], [3.03, 9.17, 46.32], [2.92, 4.81, 46.23], [-2.47, 7.66, 46.3], [2.03, 3.51, 45.77], [-0.2, 2.71, 45.81], [1.07, 10.88, 45.69], [0.35, 8.42, 45.86], [1.68, 9.35, 45.46], [-0.62, 5.51, 45.14], [3.79, 5.18, 44.87], [0.53, 12.61, 44.28], [-2.12, 9.0, 44.6], [0.94, 1.6, 44.07], [1.97, 8.98, 43.9], [-1.26, 5.66, 43.64], [-2.45, 4.57, 43.47], [-1.93, 7.12, 43.4], [2.32, 6.52, 43.35], [4.45, 7.08, 43.1], [-0.01, 11.07, 42.83], [0.05, 1.23, 42.71], [-0.03, 5.45, 42.57], [-0.88, 2.48, 42.29], [2.32, 10.11, 42.1], [-1.95, 9.52, 42.05], [2.85, 4.95, 41.98], [-1.27, 10.99, 41.81], [2.04, 7.67, 41.5], [-4.36, 7.88, 41.45], [-2.22, 7.7, 40.91], [0.46, 4.15, 40.91], [-1.69, 4.34, 40.37], [-0.63, 11.21, 40.33], [1.4, 7.44, 40.01], [0.17, 8.5, 39.85], [0.73, 5.97, 39.78], [-0.36, 13.66, 39.72], [-3.56, 6.04, 39.53], [-2.72, 9.0, 39.26], [-2.62, 4.77, 39.1], [2.64, 7.61, 38.95], [1.78, 10.62, 38.66], [-0.35, 10.09, 38.49], [0.8, 3.6, 38.45], [0.14, 1.09, 38.39], [1.41, 2.1, 38.2], [-0.64, 12.52, 37.89], [-1.68, 5.17, 37.82], [0.47, 5.4, 37.3], [3.15, 8.95, 37.31], [1.0, 8.73, 36.78], [-3.32, 8.97, 36.71], [4.08, 5.65, 36.4], [2.81, 4.64, 36.21], [3.48, 7.15, 36.16], [-3.04, 6.54, 36.12], [-0.9, 7.07, 35.94], [-0.03, 4.09, 35.57], [0.03, 8.33, 35.52], [0.0, 12.54, 35.42], [-0.91, 9.59, 35.14], [-3.05, 10.13, 34.87], [3.4, 9.53, 34.75], [-2.47, 4.99, 34.71], [-1.27, 3.89, 34.51], [-3.33, 7.75, 34.36], [0.92, 7.94, 34.18], [3.18, 7.66, 33.58], [0.53, 11.15, 33.84], [-1.52, 11.54, 33.16], [-0.68, 4.06, 32.99], [-3.78, 7.34, 32.85], [0.29, 1.22, 32.47], [0.79, 13.01, 32.82], [-0.37, 6.79, 32.56], [1.88, 6.02, 32.35], [2.84, 8.85, 31.81], [2.81, 4.74, 31.91], [-2.5, 7.32, 31.9], [1.91, 3.42, 31.76], [-0.06, 2.91, 31.29], [0.95, 10.63, 31.48], [0.25, 8.14, 31.15], [1.49, 9.18, 30.94], [3.68, 5.11, 30.54], [0.45, 12.5, 30.53], [1.79, 9.22, 29.35]], "largest_force_eV_per_A": 0.058}, "notes_on_the_results": {"warnings": ["Bi₄Si₃O₁₂'s bare levels, and so the dipole, are those of its partly filled plane, and may be far from a real surface's. So may the line-up, where the crystals hardly bond.", "Alone, the slab of Bi₄Si₃O₁₂ has rearranged, moving an atom of O by 1.3 Å. Its bare levels are that slab's, and the work is measured against it.", "The comparison with measurements had no search of the whole zone, and took every spin–orbit shift from r²SCAN, so it doesn't test how the edges of Bi₄Si₃O₁₂ are found here."]}, "run_times": ["structure search with the learned potential PET-MAD and D3 (215 atoms): 971 s on 16 vCPUs (AMD EPYC).", "r²SCAN+rVV10 potentials and edges of a bulk crystal in our DFT code, 2 runs (5 to 38 atoms): 5 to 25 s each on 16 vCPUs (AMD EPYC).", "HSE06 band edges of a bulk crystal in our DFT code (5 atoms): 7 s on 16 vCPUs (AMD EPYC).", "HSE06 band edges of a bulk crystal in our DFT code (38 atoms): 42 s on 60 vCPUs (AMD EPYC).", "r²SCAN+rVV10 relaxation of a slab in our DFT code, 3 runs (95 to 215 atoms): 87 to 1,242 s each on 16 vCPUs (Intel Xeon).", "r²SCAN+rVV10 single point of a slab in our DFT code (215 atoms): 399 s on 60 vCPUs (Intel Xeon).", "r²SCAN+rVV10 single point of a slab in our DFT code, 2 runs (95 to 120 atoms): 118 to 214 s each on 16 vCPUs (Intel Xeon).", "HSE06 band edges of Hf₂N₂S, at listed points and over the zone, in our DFT code (5 atoms): 13 s on 16 vCPUs (AMD EPYC).", "HSE06 band edges of Bi₄Si₃O₁₂, at listed points and over the zone, in our DFT code (38 atoms): 83 s on 16 vCPUs (Intel Xeon).", "HSE06 band edges of Bi₄Si₃O₁₂ over the zone, without and with spin–orbit coupling, each started from r²SCAN, in our DFT code (38 atoms): 3,776 s on 16 vCPUs (Intel Xeon)."]}